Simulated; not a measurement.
{"formula": "FrRbSb3", "space_group": "Fmmm", "property": "orbital make-up of the electronic states", "method": {"name": "r²SCAN+rVV10, with Löwdin's projections of the states", "program": "our DFT code", "known_error": "In our tests on 61 crystals, our DFT code and VASP agreed within 0.05 eV on a centre and 1 point on a share nine times in ten, but another choice of orbitals often changes a share by 10 to 60% of itself, and typically moves a centre by 0.1 eV, or by 0.3 for an early metal's d and 0.7 for a metal's p."}, "notes": ["Our DFT code projects the states on free atoms' orbitals, made orthogonal by Löwdin's method, and our own script averages over energy, so counts and shares are approximate.", "A shell's centre is the mean energy of the middle 80% of its filled states, over all its element's atoms, and its marks are the means around their 10% and 90% points. Its count includes its share of the bonds, so a formally empty shell has one too.", "Energies are from the valence-band top, and states are counted down to −17 eV. A shell may have gaps between its marks, so its centre is a mean and needn't be a level. Weight in a distant band can pull a mark far out, and the centre too.", "The shares of the highest filled and the lowest empty state are means over any states that are degenerate with them. Those within 0.3 eV can differ, since a flatter band nearby can outweigh that state.", "The rest of the states lies in shells that aren't named, such as most elements' outer s, or in no orbital, as between the atoms. Most metals' empty p shells aren't projected on, so their neighbours' counts and shares take in part of that weight.", "These states are calculated without spin–orbit coupling, which would split Rb 4p and Sb 5p.", "The remaining notes are on the crystal's structure and ground state.", "Nearly all the compounds of Fr from which the hull is built are copies of like elements' compounds, so a missing competing phase is likelier than usual."], "caution": "The crystal's structure or ground state is in some doubt; see the notes after the results.", "values": {"filled_shells": {"Rb 4p": {"electrons_per_atom": 6.0, "centre_eV": -12.15, "lower_mark_eV": -12.3, "upper_mark_eV": -11.9}, "Sb 5s": {"electrons_per_atom": 1.7, "centre_eV": -9.21, "lower_mark_eV": -11.3, "upper_mark_eV": -5.4}, "Sb 5p": {"electrons_per_atom": 3.7, "centre_eV": -2.41, "lower_mark_eV": -6.4, "upper_mark_eV": -0.7}}, "shares_within_0.3_eV_of_the_valence_band_top_percent": {"Sb 5p": 94, "the rest": 6}, "shares_within_0.3_eV_of_the_conduction_band_bottom_percent": {"Sb 5p": 84, "Sb 5s": 4, "the rest": 12}, "shares_of_the_highest_filled_state_percent": {"Sb 5p": 97, "the rest": 3}, "shares_of_the_lowest_empty_state_percent": {"Sb 5p": 72, "Sb 5s": 13, "the rest": 15}}, "structure": {"cell": {"a": 9.247, "b": 11.248, "c": 17.504}, "sites": [["Fr", "8f", 0.25, 0.25, 0.25], ["Rb", "8h", 0, 0.2395, 0], ["Sb", "8i", 0, 0, 0.1552], ["Sb", "16n", 0.2647, 0, 0.0794]], "relaxed_in": "r²SCAN+rVV10", "starting_structure": "a guess, made by putting other elements into another crystal's structure, with its cell estimated from like compounds, by learned potentials and a fit to DFT's volumes"}, "ground_state": {"method": "r²SCAN+rVV10", "program": "our DFT code", "energy_above_hull_meV_per_atom": 24, "magnetic_order": "none"}, "notes_on_the_results": {"notes": ["The highest energy at which Rb 4p holds most of the states is −12.03 eV, and the next band begins 0.55 eV above that.", "The remaining notes are on the crystal's structure and ground state.", "In r²SCAN+rVV10, a gap as narrow as this crystal's is often half the real one, or less."]}, "run_times": {"this_property": ["Our DFT code, r²SCAN+rVV10 single point with density of states (10 atoms, 5×5×5 k-mesh, 9×9×9 k-mesh for the density of states): 87 s on 16 vCPUs (Intel Xeon)."]}}